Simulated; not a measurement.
{"formula": "CePo2", "space_group": "P4/nmm", "property": "relaxed structure and formation energy", "method": {"name": "r²SCAN+rVV10", "program": "our DFT code", "known_error": "On compounds with a large volume per atom in our tests, it missed measured formation enthalpies by 0.06 eV per atom and volumes by 1.7% on average."}, "notes": ["One compound that might be among its lowest competing phases, Ce₁₀Po₁₉ (structure by analogy, space group P4_2/n, with 58 atoms in its primitive cell), went uncalculated, so the energy above the hull may be too low.", "A learned potential took the relaxation's first steps, and DFT finished it. No distortion of lower symmetry was looked for, except any that an order of spins or orbitals brings, so the crystal may be unstable against one.", "The values with spin–orbit coupling rest on a further run, with no atom moved and the spins started along c. All the others leave it out. In our tests on six compounds, our DFT code and VASP differed by 0.01 eV per atom on average in the coupling's effect on the formation energy.", "The hull is built from a list of measured and predicted phases of these elements, in the same method. Most of those were relaxed by a learned potential and then loosely by DFT, which in a few left the potential's cell as it was.", "Without spin–orbit coupling, which lowers free atoms of Tl, Pb, Bi and Po, the cohesive energy is too high.", "The density takes Po's mass number as 209.", "The states at the Fermi level are averaged over about 0.1 eV.", "A label such as Po1 counts that element's sites, in the structure's order.", "Nearly all the compounds of Po from which the hull is built are copies of like elements' compounds, so a missing competing phase is likelier than usual.", "r²SCAN leaves the 4f electron of trivalent Ce at the Fermi level, which can make an insulator a metal. A partly filled 4f shell has several states in r²SCAN, and a calculation can end in one that is up to 0.1 eV per atom above the lowest.", "Polonium has no stable isotope, so this crystal is radioactive.", "r²SCAN+rVV10 can give a metal moments that are too large, or that the real one lacks, and can choose the wrong order.", "The moment on Ce is the spin alone, without the orbital moment, which opposes the spin and is usually larger."], "caution": "Some of these results are doubtful; see the notes after them.", "structure": {"origin_choice": 2, "cell": {"a": 4.654, "c": 9.399}, "sites": [["Ce", "2c", 0.25, 0.25, 0.2741], ["Po", "2a", 0.75, 0.25, 0], ["Po", "2c", 0.25, 0.25, 0.6328]], "relaxed_in": "r²SCAN+rVV10", "before_relaxation": {"source": "a guess, made by putting other elements into another crystal's structure, with its cell estimated from like compounds, by learned potentials and a fit to DFT's volumes", "space_group": "P4/nmm", "origin_choice": 2, "cell": {"a": 4.669, "c": 9.552}, "sites": [["Ce", "2c", 0.25, 0.25, 0.274], ["Po", "2a", 0.75, 0.25, 0], ["Po", "2c", 0.25, 0.25, 0.6331]]}}, "values": {"formation_energy_eV_per_atom": -1.236, "energy_above_hull_meV_per_atom": 0, "cohesive_energy_eV_per_atom": 4.31, "band_gap_eV": 0.0, "states_at_fermi_level_per_eV_per_atom": 0.24, "unenhanced_sommerfeld_coefficient_mJ_per_K2_per_mol_of_atoms": 0.57, "density_g_per_cm3": 9.1, "volume_Å3_per_atom": 33.93, "magnetic_order": "antiferromagnetic", "kind_of_order_is_decided_in_this_method": false, "net_moment_μB_per_formula_unit": 0.0, "formation_energy_with_spin_orbit_eV_per_atom": -1.139, "band_gap_with_spin_orbit_eV": 0.0, "states_at_fermi_level_with_spin_orbit_per_eV_per_atom": 0.3, "dimensions_of_bonding": 3, "is_polar": false, "nearest_neighbours_Å": {"Po–Po": 3.29, "Ce–Po": 3.37}, "neighbours": {"Ce": "9 Po (1 at 3.37, 4 at 3.41 and 4 at 3.47 Å)", "Po1": "4 Po at 3.29 Å and 4 Ce at 3.47 Å", "Po2": "5 Ce (1 at 3.37 and 4 at 3.41 Å) [square pyramid]"}, "lowest_mixture_of_other_formulas": [{"formula": "Ce2Po5", "space_group": "Cmcm", "share_of_atoms": 0.583, "formation_energy_eV_per_atom": -1.089, "structure_is_by_analogy": true}, {"formula": "Ce2Po3", "space_group": "I-42d", "share_of_atoms": 0.417, "formation_energy_eV_per_atom": -1.406, "structure_is_by_analogy": true}], "energy_above_that_mixture_meV_per_atom": -15}, "notes_on_the_results": {"notes": ["One structure of this formula that might lie lower, CePo₂ (structure by analogy, space group P4bm, with 24 atoms in its primitive cell), went uncalculated, so the energy above the hull may be too low.", "The formation energy is relative to fcc Ce and simple cubic Po.", "Another structure of this formula, one built by analogy with a form of LaTe₂, in space group Pma2, lies 1 meV per atom above the crystal, which counts as a tie, and has nearly the same volume.", "The relaxed crystal is itself among the listed phases, one built by analogy with a form of CeTe₂.", "The magnetic order is undecided, since the lowest states are too close to rank with confidence.", "Its electrons could fill whole bands, but these overlap the next by at least 1.00 eV."]}, "run_times": {"relaxation_and_ground_state": ["The learned potential PET-MAD, first guess at the structure, which DFT may not use (6 atoms): 9 s on 4 vCPUs (AMD EPYC).", "Our DFT code, r²SCAN+rVV10 single point, 6 runs (6 atoms): from 28 s (216 k-points, light settings) to 1.8 min (432 k-points, spin-polarised) on 4 vCPUs, summing to 6.0 min.", "Our DFT code, r²SCAN+rVV10 single point, 9 runs (spin-polarised): from 19 s (12 atoms, 144 k-points, light settings) to 3.3 min (6 atoms, 432 k-points) on 16 vCPUs, summing to 11 min.", "Our DFT code, r²SCAN+rVV10 relaxation, 7 runs (spin-polarised): from 60 s (6 atoms, 192 k-points, 10 steps) to 15 min (12 atoms, 216 k-points, 6 steps) on 16 vCPUs, summing to 32 min.", "Our DFT code, r²SCAN+rVV10 single point with band energies (6 atoms, 432 k-points, bands at 187 k-points, spin-polarised): 4.0 min on 16 vCPUs (Intel Xeon).", "Our DFT code, r²SCAN+rVV10 single point with density of states (6 atoms, 147 k-points, 1,176-point k-mesh for the density of states, spin-polarised): 68 s on 16 vCPUs (Intel Xeon).", "Our DFT code, r²SCAN+rVV10+SOC single point with density of states (6 atoms, 147 k-points, 1,176-point k-mesh for the density of states): 8.1 min on 16 vCPUs (Intel Xeon).", "Together these used 15 vCPU-hours."]}}